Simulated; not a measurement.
{"formula": "V11Al", "space_group": "Immm", "property": "magnetic ordering temperature, exchange couplings and magnons", "method": {"name": "r²SCAN linear response, with a classical Monte Carlo", "program": "The DFT code and UppASD 6.0.2"}, "notes": ["The spins are turned slightly, with all the electrons free to relax, and the energy is mapped on E = −Σ J e·e over pairs of unit vectors, so a positive J favours parallel spins.", "The response is on a k-mesh of 576 points, with 132 empty bands and a smearing of 0.1 eV.", "The Curie–Weiss temperature is much rougher than an ordering temperature, and can have the wrong sign where couplings compete.", "A coupling's neighbours are the number of such pairs that an atom of its first site has, on average.", "An element's sites are numbered as they come in the structure.", "The remaining notes are on the crystal's structure and ground state.", "r²SCAN can give a metal moments that are too large, or that the real one lacks, and can choose the wrong order."], "caution": "Some of these results are doubtful; see the notes after them.", "structure": {"cell": {"a": 4.263, "b": 6.03, "c": 12.776}, "sites": [["V", "2a", 0, 0, 0], ["V", "4h", 0, 0.268, 0.5], ["V", "4i", 0, 0, 0.3375], ["V", "4j", 0.5, 0, 0.1683], ["V", "8l", 0, 0.2431, 0.1725], ["Al", "2d", 0.5, 0, 0.5]], "relaxed_in": "r²SCAN", "starting_structure": "a guess, made by putting other elements into another crystal's structure, and relaxing or resizing it with learned potentials"}, "values": {"neel_temperature_K": 354, "mean_field_temperature_K": 552, "curie_weiss_temperature_K": -428, "model_keeps_the_order": true, "magnon_bandwidth_meV": 455, "fastest_magnon_speed_km_per_s": 87, "slowest_magnon_speed_km_per_s": 39, "mean_spins_with_what_they_induce_μB": {"V2": 0.97, "V5": 0.87}, "chief_couplings": [{"pair": "V2–V2", "distance_Å": 2.8, "neighbours": 1, "spins": "opposed", "J_meV": -53.6}, {"pair": "V2–V2", "distance_Å": 3.23, "neighbours": 1, "spins": "opposed", "J_meV": -12.9}, {"pair": "V2–V2", "distance_Å": 5.1, "neighbours": 2, "spins": "opposed", "J_meV": -9.0}, {"pair": "V5–V5", "distance_Å": 2.91, "neighbours": 2, "spins": "opposed", "J_meV": -11.6}, {"pair": "V5–V5", "distance_Å": 2.93, "neighbours": 1, "spins": "opposed", "J_meV": -14.2}, {"pair": "V5–V5", "distance_Å": 3.1, "neighbours": 1, "spins": "opposed", "J_meV": -7.8}, {"pair": "V2–V5", "distance_Å": 3.07, "neighbours": 4, "spins": "opposed", "J_meV": -15.8}, {"pair": "V2–V5", "distance_Å": 4.19, "neighbours": 2, "spins": "parallel", "J_meV": 7.9}, {"pair": "V2–V5", "distance_Å": 4.19, "neighbours": 4, "spins": "parallel", "J_meV": 3.4}, {"pair": "V2–V5", "distance_Å": 4.41, "neighbours": 4, "spins": "parallel", "J_meV": 4.4}, {"pair": "V2–V5", "distance_Å": 5.98, "neighbours": 4, "spins": "parallel", "J_meV": -9.3}]}, "ground_state": {"method": "r²SCAN", "program": "dft", "energy_above_hull_meV_per_atom": 16, "magnetic_order": "antiferromagnetic"}, "notes_on_the_results": {"notes": ["With all its spins parallel, the crystal lies 20 meV per spin above this order in r²SCAN, which is far less than in the model. So its spins don't follow the model, and none of these values can be relied on.", "In this calculation it is a metal.", "All of one atom's couplings add up to: V2 +186, V5 +106 meV. In such a sum each counts as positive where it favours this order. The model fades them out between 7 and 14 Å, and each sum is of the faded ones, though the chief couplings are given whole. Couplings that aren't listed change these sums markedly. In the model, parallel spins lie 120 meV per spin above this order, with the structure held.", "In the model this order is stable against every small turn, so no spiral, canting or other order lies lower.", "Moments this small change their size as they turn, which the model leaves out, so the temperatures may be wrong by a factor of two or more. Couplings that oppose this order cancel 40% of those that favour it. The Monte Carlo's figure is sensitive to errors in that share.", "The magnons are from linear spin-wave theory without anisotropy. The higher magnons would be broadened by the electrons' spin flips."]}, "run_times": {"this_property": ["r²SCAN single point (12 atoms, 120 k-points, spin-polarised, light settings): 25 s on 4 vCPUs (AMD EPYC).", "r²SCAN single point with exchange couplings (12 atoms, 576 k-points, spin-polarised): 80 min on 16 vCPUs (AMD EPYC).", "UppASD, classical Heisenberg Monte Carlo temperature scan with the model's ground state and spin waves (6 spins and 1,312 couplings per cell, supercells of some thousands of spins): 31 s on 16 vCPUs (AMD EPYC).", "Together these used 21 vCPU-hours."]}}